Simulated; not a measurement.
{"reaction": "MoHCp2F + HF → MoCp2F2 + H2", "what": "Protolysis in the gas: the F of HF takes the place of H on Mo, and that leaves with its H.", "abbreviations": {"Cp": "cyclopentadienyl, C5H5"}, "about": "One reaction of two uncharged molecules in the gas. The first is a precursor for atomic layer or chemical vapour deposition, a fragment of one or the product of its earlier exchanges, and the other a co-reactant, etchant, by-product or radical that it may meet. Such reactions run where doses overlap, and are only analogues of those on a surface. The reaction was listed by rule, so the same pair may react faster in another way, and its molecules may never have been made. Each is taken as a monomer, though some, such as BH3 and many of Al's, dimerise. Formulas show which atoms are joined, and no multiple bonds.", "method": {"program": "PySCF 2.15.1, in Gaussian basis sets with density fitting. Elements beyond Kr have scalar-relativistic core potentials, and lighter ones no relativity.", "search": "The learned potential OrbMol-v2 searched each molecule's shapes, conformers and spins. It sought the path from random guesses with the bonds half made, and by drawing the free molecules together, and followed each saddle down on both sides. Isomers of one complex are taken to interconvert freely.", "structures": "The lowest few forms of each molecule and the lowest path's saddles were relaxed in ωB97X-D3(BJ), in def2-TZVP with def2-SVP on C and H. So were that path's intermediates, and the reactants' complex and the deepest one where the potential binds them by over 34 kJ/mol, in one whole spin. That functional also gave the harmonic vibrations (by finite differences), the dipoles, the Mayer bond orders and the Hirshfeld charges, whose free atoms are spherical, spin-restricted Hartree–Fock ones.", "energies": "Single points on those structures in def2-TZVPD, with no counterpoise correction. ωB97M-V is the main method, and each molecule has the spin that is lowest in it. Open shells are unrestricted, and so is a singlet saddle, pair's complex or molecule with a partly filled d shell, where ωB97X-D3(BJ) finds that lower. Those states were tested for stability only in that functional, from which the others start. The d⁰ molecules of Cr, Ru and Os were tested too, unless a doubt says otherwise, but are taken as open shells only where all four functionals prefer that by 8 kJ/mol or more, since exact exchange favours it. Other singlet molecules are restricted and untested. r²SCAN has no exact exchange, and usually puts barriers too low. Spin–orbit coupling is left out, but for the levels of free O, OH and halogen atoms, which are from separate first-order PBE0 runs in our DFT code.", "thermal_terms": "Ideal gases at 1 bar, of rigid rotors with unscaled harmonic vibrations, each in one conformer. The entropy of modes under about 100 cm⁻¹ is damped by Grimme's formula. All the methods share these terms.", "rates": "Transition-state theory from the free reactants over each saddle, with Eckart's tunnelling. That is in series with their meeting, as hard spheres 5 Å across, and with the products' parting, by detailed balance with such a meeting (or for a single product, with its falling apart at kT/h). They're forward rates, in the limit of high pressure, with any complex in a steady state. An error of 10 kJ/mol changes one eightfold at 300 °C. The shared entropies' error can be tenfold too, and isn't in the spread."}, "known_errors": ["Against measurements on small molecules, ωB97M-V missed three of our five marks. Its reaction enthalpies are off by 7 kJ/mol on average (8%) in 27 cases with no transition metal, which passed, and by 20 (24%) in 14 with one, which missed. Its 16 rates of abstraction are off threefold on average, which passed. Its 12 other rates are off twentyfold, and their changes between like cases by 106%, which missed. The worst are its only two of transition metals: Ti(NMe2)4 with NH3 is ten million times too slow, for no known reason, and Fe(CO)4 with H2, which changes spin, 20,000 times too fast. Its 20 activation energies are off by 7 kJ/mol (42%), which missed. In that order CCSD(T), which lacks that Ti case, is off by 6%, 16%, elevenfold, eightfold and 21%. Four more cases have no calculated rate. Nearly all the rates are of silanes and germanes, and none is of Mo, W, Ru, Rh or Ir, nor of an exchange between centres, a silylation, an addition to an oxo or a transfer of O.", "In 47 random cases with a rate, most of them small, a separate search from other random starts gave one over ten times higher in 1 (2%), by 300,000 times, and over ten times lower in 2.", "DFT refines only the potential's lowest saddle for a stage, unless that fails. "], "molecules": {"MoHCp2F": {"spin": "singlet", "reacting_bonds": ["Mo–H 1.66 Å, order 0.82"], "charges_e": ["Mo +0.48"], "dipole_D": 3.68, "symmetry_number": 1}, "HF": {"spin": "singlet", "reacting_bonds": ["H–F 0.93 Å, order 0.97"], "dipole_D": 1.9, "symmetry_number": 1}, "MoCp2F2": {"spin": "singlet", "reacting_bonds": ["Mo–F 1.98 Å, order 0.74"], "charges_e": ["Mo +0.60"], "dipole_D": 5.43, "symmetry_number": 2}, "H2": {"spin": "singlet", "reacting_bonds": ["H–H 0.76 Å, order 1.00"], "dipole_D": 0.0, "symmetry_number": 2}}, "reaction_enthalpy_at_298_K_kJ_mol": {"ωB97M-V": -13.1, "PW6B95-D3(BJ)": -17.3, "PBE0-D3(BJ)": -3.9, "r²SCAN-D4": -31.7, "range": "27.8 kJ/mol, 168% of their mean size", "signs": "agree"}, "of_which_zero_point_kJ_mol": -12.9, "reaction_entropy_at_298_K_J_mol_K": -28.7, "ωB97M-V_reaction_free_energy_at_1_bar_kJ_mol": {"100 °C": -2.3, "200 °C": 0.4, "300 °C": 2.9, "400 °C": 5.2}, "paths": [{"whole_spin": "singlet", "tries": 256, "path": "The lowest found. A lower one may exist.", "stages": [{"saddle_between": "the reactants' complex and the products' complex, by descents on the potential, whose saddle is like this one", "imaginary_mode_cm-1": "666i", "enthalpy_over_the_free_reactants_at_298_K_kJ_mol": {"ωB97M-V": 169.7, "PW6B95-D3(BJ)": 163.6, "PBE0-D3(BJ)": 178.8, "r²SCAN-D4": 157.3, "range": "21.5 kJ/mol, 13% of their mean size", "signs": "agree"}, "of_which_zero_point_kJ_mol": -5.7, "entropy_at_298_K_J_mol_K": -127.7, "parting": ["Mo–H 2.34 Å, order 0.24", "H–F 1.59 Å, order 0.09"], "forming": ["Mo–F 2.62 Å, order 0.32", "H–H 0.81 Å, order 0.74"], "other_bonds_between_the_two": ["Mo–H 2.31 Å, order 0.16"], "charge_on_the_first_reactants_atoms_e": 0.49, "structure_Å": "Mo 0.00 0.00 0.00; C 1.75 0.36 -1.41; H 1.77 -0.21 -2.34; C 2.21 -0.12 -0.14; H 2.77 -1.04 0.04; C 1.88 0.90 0.81; H 2.18 0.91 1.85; C 1.21 1.97 0.13; H 0.77 2.86 0.57; C 1.16 1.63 -1.24; H 0.60 2.19 -1.98; C -1.56 -1.40 0.90; H -1.94 -2.20 0.26; C -2.12 -0.11 1.01; H -2.97 0.28 0.44; C -1.27 0.69 1.80; H -1.41 1.75 2.01; C -0.18 -0.15 2.22; H 0.59 0.14 2.93; C -0.34 -1.45 1.65; H 0.28 -2.33 1.81; F -0.02 -1.59 -1.22; H -1.29 -0.10 -1.95; F -1.56 1.96 -0.78; H -1.48 0.63 -1.67"}], "lowest_complexes_found": [{"what": "the reactants' complex", "enthalpy_over_the_free_reactants_at_298_K_kJ_mol": {"ωB97M-V": -68.0, "PW6B95-D3(BJ)": -63.9, "PBE0-D3(BJ)": -66.0, "r²SCAN-D4": -66.2, "range": "4.1 kJ/mol, 6% of their mean size", "signs": "agree"}, "entropy_at_298_K_J_mol_K": -129.6, "parting": ["Mo–H 1.66 Å, order 0.83", "H–F 0.97 Å, order 0.84"], "forming": ["Mo–F 3.54 Å, order 0.04", "H–H 3.75 Å, order 0.00"], "other_bonds_between_the_two": ["F–H 1.47 Å, order 0.17"], "charge_on_the_first_reactants_atoms_e": 0.18}]}], "rates": {"°C": [100, 200, 300, 400], "log10_rate_constant_cm3_per_molecule_and_s": {"ωB97M-V": [-36.7, -31.6, -28.2, -25.8], "PW6B95-D3(BJ)": [-35.9, -30.9, -27.7, -25.4], "PBE0-D3(BJ)": [-38.0, -32.6, -29.1, -26.5], "r²SCAN-D4": [-35.0, -30.3, -27.1, -24.9], "range": [3.0, 2.3, 2.0, 1.6]}, "ωB97M-V_log10_chance_per_collision": [-27.5, -22.4, -19.0, -16.7], "ωB97M-V_limited_at_300_°C_by": "a saddle", "ωB97M-V_tunnelling_factor_at_the_highest_saddle": [1.3, 1.2, 1.1, 1.1]}, "run_times": ["search over shapes, conformers and spins, with the learned potential OrbMol-v2, 4 runs (2 to 23 atoms): 12 to 494 s each on 4 vCPUs (AMD EPYC, Intel Xeon).", "ωB97X-D3(BJ) relaxations and vibrations, and single points in four functionals, in PySCF, 2 runs (23 atoms): 4,688 to 8,055 s each on 8 vCPUs (AMD EPYC).", "ωB97X-D3(BJ) relaxations and vibrations, and single points in four functionals, in PySCF, 2 runs (2 atoms): 8 to 10 s each on 4 vCPUs (AMD EPYC).", "search for a reaction's path, with the learned potential OrbMol-v2, 2 runs (25 atoms): 1,009 to 1,501 s each on 16 vCPUs (AMD EPYC, Intel Xeon).", "ωB97X-D3(BJ) saddle search and vibrations, and single points in four functionals, in PySCF (25 atoms): 2,062 s on 16 vCPUs (AMD EPYC).", "ωB97X-D3(BJ) relaxation of a complex, its vibrations, and single points in four functionals, in PySCF (25 atoms): 3,324 s on 16 vCPUs (AMD EPYC)."]}